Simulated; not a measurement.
{"what": "One Ar atom of 25 eV hits Si(100)-(2×1), with one F on each dimer atom, along the normal, as an ion from a plasma would", "aimed_at": "a point 0.1 Å from the highest Si atom", "series": "Other records change one of the energy, the projectile, the angle, the aim and the surface.", "method": "Born–Oppenheimer dynamics on r²SCAN forces from plane-wave PAW DFT in VASP, at a cutoff of 400 eV, with the PAW files Si_GW, H_GW, F_GW_new and Ar_GW, the Γ point, Gaussian smearing of 0.08 eV and no dipole correction. Our script moved the atoms by velocity Verlet, with a varying time step. The slab was relaxed in r²SCAN, to forces of 0.02 eV/Å, and starts at rest, with no thermal or zero-point motion. The Ar arrives as a neutral atom with 25 eV far from the surface, and stands for an ion that has been neutralised on its way in. The atoms at the slab's back are on weak springs, with friction and a mass of at least 16 daltons, so that they take up the shock as a deep solid would. Atoms over 6.1 Å to the side of the first contact have a weaker friction, which takes up what would have spread sideways, unless the projectile has touched them or they're off their sites. Spin-polarised states are tried as atoms come loose. They're also tried every 70 steps while a bond is broken. If a trial's state is lower, and the atom or group that gains the moment is loose, that gets the difference back as motion, having been pulled back by too high a state. Otherwise the difference is lost. Whatever comes clear of the slab is taken out of the cell, and its energy is corrected for the rest of its way by calculating it and the slab apart. The run ends 60 fs after the last atom had 1 eV or was on its way out, or at a limit of time or steps. It goes on for up to 510 fs after the hardest collision while a halogen, or a projectile heavier than He, is driven in and most of the energy is potential, since it may then rebound. If a bond has changed, an atom other than H is over 2 Å from its place, or the slab has gained or lost an atom, it's then relaxed with its back held, which is a sudden quench.", "surface": "The slab was cut from the bulk crystal, with 7 atomic layers and an H-capped back. The lowest 2 layers and their H are held. For this impact it was repeated sideways, to 2 times the area and thickened by 2.7 Å of its crystal. The cell is Si₁₄₄F₁₆H₃₂, over 236 Å², and 13.2 Å thick. Here only 64 atoms count as its back, and the rest are free.", "known_errors": "This is one trajectory, and no yield or mean. The first collision changes smoothly with the aim and the energy, but what leaves and what damage stays can change wholly with a shift of a few tenths of an Å, as a real surface's vibrations would bring. The surface is undamaged, where one under a plasma is soon disordered. The electrons stay in their ground state, so an ion's neutralisation energy and any heating of the electrons are left out. Along the part of its path that lies no more than 1 Å outside the slab, Lindhard and Scharff's formula puts the projectile's loss to them at 0.4 eV (2% of its energy), which is only a rough guide for so slow an atom. The usual cells' sizes and frictions were tested with the learned potential NEP89 and a ZBL repulsion, on 780 impacts of Ar at 25 to 75 eV on 13 surfaces, against cells of about 800 to 1,500 atoms, which for the amorphous ones were wider but no deeper. The projectile's fate was the same in 97%, and the energy that it kept differed by a mean 0.4% of the impact's. Where either cell lost an atom off its top, both lost as many in about 70%. The counts of broken bonds differed by 28% of their mean. This sort of impact hasn't been checked against measurements.", "depths": "Depths count down from the host's top, which is the highest atom of its own elements in the slab at rest, outside any loose molecule, and are negative above that. Bonds are judged by distance.", "first_atoms_near_the_line_of_flight_in_r²SCAN": [{"atom": "F", "depth_Å": -1.51, "off_the_line_by_Å": 0.59, "bonded_to": "1 Si", "its_shortest_bond_Å": 1.61, "Bader_charge_e": -0.84}, {"atom": "Si", "depth_Å": 0.0, "off_the_line_by_Å": 0.1, "bonded_to": "3 Si and 1 F", "its_shortest_bond_Å": 1.61, "Bader_charge_e": 0.87}, {"atom": "Si", "depth_Å": 1.2, "off_the_line_by_Å": 1.95, "bonded_to": "4 Si", "its_shortest_bond_Å": 2.35}, {"atom": "Si", "depth_Å": 4.0, "off_the_line_by_Å": 1.18, "bonded_to": "4 Si", "its_shortest_bond_Å": 2.34}], "outcome_in_r²SCAN": "The Ar is reflected, and keeps 0.75 eV (3.0% of its energy). Nothing else leaves within 451 fs. Once relaxed, atoms of the slab that have moved by over 1 Å: 1 F (it began 1.5 Å above the host's top). The furthest move is 7.69 Å. Bonds between its remaining atoms that are broken: 1 Si–F and 1 Si–Si. New ones: 2 Si–F (1.76 Å).", "the_trajectory_in_r²SCAN": {"fs": 451, "steps": 197, "the_projectile's_greatest_depth_Å": -0.92, "its_closest_approaches_Å": {"F": 1.59, "Si": 2.21}, "falls_to_a_lower_electronic_state": ["0.06 eV at 85 fs"], "what_came_clear": [{"what": "Ar", "through": "the top", "clear_after_fs": 265, "kinetic_energy_far_away_eV": 0.75, "degrees_from_the_normal": 6, "turned_by_degrees": 174, "cost_of_the_rest_of_its_way_when_taken_out_eV": 0.03}], "greatest_kinetic_energy_of_one_of_the_slab's_atoms_eV": {"Si": {"in_the_trajectory": 6.97, "from_a_head-on_collision_of_two_free_atoms": 24.24}, "F": {"in_the_trajectory": 14.49, "from_a_head-on_collision_of_two_free_atoms": 21.84}}, "where_the_energy_is_at_the_end_eV": {"the_motion_of_all_that_left": 0.75, "the_motion_of_all_that_stayed": 5.82, "potential_energy": 9.57, "taken_up_by_friction": 9.04, "lost_in_changes_of_electronic_state": 0.06, "lost_by_the_total's_error": -0.24}, "some_steps": {"columns": ["fs", "the projectile's depth, Å", "its kinetic energy, eV", "its nearest atom, Å", "the slab's kinetic energy, eV", "the potential energy, eV"], "rows": [[1.2, -4.69, 25.01, "F 3.23", 0.0, -0.01], [7.1, -4.04, 24.88, "F 2.59", 0.0, 0.13], [13.1, -3.39, 23.14, "F 1.99", 0.07, 1.79], [19.7, -2.76, 13.8, "F 1.59", 3.11, 8.15], [21.3, -2.63, 11.2, "F 1.59", 5.33, 8.54], [30.3, -2.14, 6.31, "F 2.28", 16.3, 2.4], [42.2, -1.65, 4.3, "F 2.32", 15.54, 5.18], [61.6, -1.13, 0.9, "Si 2.23", 15.57, 8.54], [103.5, -0.95, 0.38, "Si 3.14", 11.11, 12.53], [146.3, -1.35, 0.53, "F 2.75", 5.2, 17.47], [215.3, -2.59, 0.8, "F 3.18", 6.4, 15.12], [247.4, -3.21, 0.79, "F 3.51", 8.39, 12.52], [289.0, null, null, null, 9.44, 10.07], [415.0, null, null, null, 6.41, 9.85]]}}, "the_hardest_collision": {"about": "The step with the greatest force on the projectile, before anything had left. Its potential energy counts from the slab at rest and the projectile far away, and is a single point in each method on r²SCAN's structures. ", "fs": 21.3, "depth_Å": -2.63, "nearest_atom": "F", "distance_Å": 1.59, "r²SCAN_force_eV_per_Å": 26.4, "the_projectile's_kinetic_energy_eV": 11.2, "potential_energy_eV": {"r²SCAN": 8.53, "r²SCAN+rVV10": 8.43, "PBEsol": 8.12, "RPBE": 8.89, "HSE06": 8.52}, "the_methods'_spread": "0.77 eV, which is 3% of the impact's energy"}, "afterwards": {"about": "The slab was relaxed in r²SCAN to forces of 0.06 eV/Å, which can leave a few tenths of an eV of strain. The lasting energy is that of this slab, and of each atom or group that was taken out, relaxed and at rest, over the untouched slab's and the free projectile's. The other methods' are single points on r²SCAN's structures. One k-point couples the damage to its periodic images, so each method's value includes +0.17 eV, by which a shifted 2×2 mesh changes r²SCAN's on the same structures.", "lasting_energy_eV (negative is downhill)": {"r²SCAN": 3.3, "r²SCAN+rVV10": 3.26, "PBEsol": 2.97, "RPBE": 3.2}, "methods_on_its_sign": "they agree", "starting_places_with_no_like_atom_within_1_Å": "1 F", "the_furthest_moves_of_over_1_Å": ["F from -0.48 0.35 1.51 to -5.39 4.04 -3.10"]}, "starting_structure": {"about": "36 atoms at and beneath the first contact, relaxed in r²SCAN. All places are in Cartesian Å, with x and y from the aim, and z from the host's top. The line of flight crosses x = y = 0 at z = 0.00.", "cell": [[10.872, 10.872, 0.0], [-10.872, 10.872, 0.0], [0.0, 0.0, 27.2]], "r²SCAN_gap_on_these_k-points_eV": 1.16, "atoms": ["F 1.99 -2.12 1.52", "F 4.71 0.59 1.52", "F -3.45 3.31 1.52", "F -0.73 -4.84 1.52", "F -0.48 0.35 1.51", "F 2.24 3.06 1.51", "F -3.20 -2.37 1.51", "Si -0.09 -0.03 0.00", "Si 1.62 -1.74 0.00", "Si 2.62 2.68 0.00", "Si -2.81 -2.75 0.00", "Si 4.33 0.97 0.00", "Si -1.10 -4.46 0.00", "Si -3.82 3.69 0.00", "Si 3.42 -0.83 -1.19", "Si -2.01 4.60 -1.19", "Si -4.73 1.88 -1.19", "Si 0.82 1.77 -1.20", "Si -1.90 -0.95 -1.20", "Si 0.71 -3.55 -1.20", "Si 3.54 4.49 -1.20", "Si -4.62 -3.66 -1.20", "Si -0.60 3.19 -2.46", "Si -3.31 0.47 -2.46", "Si 4.84 -2.25 -2.46", "Si 2.12 -4.97 -2.46", "Si 2.12 0.47 -2.67", "Si -0.59 -2.25 -2.67", "Si -1.95 1.83 -3.85", "Si 0.77 4.54 -3.85", "Si -4.67 -0.89 -3.85", "Si 0.77 -0.89 -4.00", "Si 3.48 1.83 -4.00", "Si -1.95 -3.61 -4.00", "Si -0.62 0.49 -5.28", "Si 2.15 -2.28 -5.28"]}, "run_times": ["r²SCAN relaxation in VASP (192 atoms): 1,748 s on 32 vCPUs (AMD EPYC).", "single points of a free atom or molecule in VASP, in several spin states (r²SCAN) (1 atoms): 32 s on 16 vCPUs (AMD EPYC).", "a leg of a r²SCAN trajectory in VASP, 6 runs (193 atoms): 501 to 7,472 s each on 32 vCPUs (AMD EPYC, Intel Xeon).", "r²SCAN relaxation in VASP, after an impact (192 atoms): 5,000 s on 32 vCPUs (AMD EPYC).", "single points in VASP (r²SCAN, r²SCAN+rVV10, PBEsol, RPBE), 3 runs (192 to 193 atoms): 579 to 624 s each on 32 vCPUs (AMD EPYC, Intel Xeon).", "single points of a free atom or molecule in VASP, in several spin states (r²SCAN, r²SCAN+rVV10, PBEsol, RPBE) (1 atoms): 54 s on 16 vCPUs (AMD EPYC).", "single point in VASP (r²SCAN), 2 runs (192 atoms): 714 to 1,005 s each on 32 vCPUs (AMD EPYC).", "r²SCAN single point in VASP, with Bader's charges by critic2 (192 atoms): 302 s on 32 vCPUs (Intel Xeon).", "single points in VASP (r²SCAN, HSE06), 2 runs (192 to 193 atoms): 1,961 to 2,060 s each on 32 vCPUs (AMD EPYC, Intel Xeon).", "single points of a free atom or molecule in VASP, in several spin states (r²SCAN, HSE06) (1 atoms): 52 s on 16 vCPUs (AMD EPYC)."]}